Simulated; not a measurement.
{"subject": "Diffusion of the Mo interstitial along the coincidence interface of tetragonal MoSi2(110) with TiN(001)", "series": ["Interstitials diffusing along the coincidence interface of tetragonal MoSi2(110) with TiN(001), in which the moving element changes", "Diffusion of the Mo interstitial along interfaces of MoSi2 (C11b), in which the liner or cap changes"], "method": "Plane-wave PAW r²SCAN, at a cutoff of 510 eV, with no spin–orbit coupling, zero-point energy, tunnelling or entropy. The periodic cell has 204 sites and one defect, 9.0 Å from its images. Its size is fixed, as are the atoms at its second interface, 13.7 Å away through the MoSi2 and 9.2 Å on the other side. The perfect crystal's cell has 81 sites, and meshes that are about as dense. The perfect crystal's lowest form was also relaxed in r²SCAN in a cell of 432 sites. That changes its lowest energy by -0.38 eV in r²SCAN, -0.35 eV in PBEsol and -0.33 eV in RPBE, and the segregation energies count from there. The perfect crystal's barriers are still the smaller cell's. A learned potential proposed the defect's forms and the hops between them, some of several atoms at once, from 4.5 Å into the MoSi2, where heights are negative, to 1.0 Å beyond the interface. An optimiser of ours then relaxed on r²SCAN's forces the forms that might be lowest, and the forms and saddles of the lowest routes, aiming at 0.03 eV/Å, on 4 k-points and with a Gaussian smearing of 0.25 eV. Those runs had no spin. For some lesser hop it found only a path that stays under the route's top, and no saddle. Hops in which atoms pass from site to site in a ring round the cell, or that take an antisite about half its width from the rest of the defect, were left out. Each relaxed hop was traced from end to end, in steps that move no atom by more than about 1 Å, so a short one may have no points but its ends and its top. No frequencies were calculated. Each energy is a single point on 22 k-points, with a search for lower electronic states, extrapolated from a smearing of 0.15 eV. There the program solves a few k-points and interpolates to the rest, and the search's trials take a coarser mesh. The other methods are such single points on r²SCAN's deciding structures, on 22 k-points, scaled to their own volume of MoSi2: PBEsol (480 eV, lengths × 0.9978) and RPBE (480 eV, lengths × 1.0101). Lengths, charges and moments are r²SCAN's. A route is a chain of hops that carries the defect on without end, at least partly along the named direction, and its migration barrier is its highest point over that defect's lowest form. Forms with Mo on the other element's site, beside an extra atom of that, were sought too, and a barrier counts from one if it's lowest. Hops to them weren't sought systematically, though any that turned up count, and that atom wasn't followed away. The clean interface has the crystal's composition, and a strongly bound defect may mean that a real one doesn't. Each migration barrier counts from the lowest state in its own cell, so where the interface binds the mover it can have a higher one than the crystal and still carry more.", "known_errors": "In random cases without a gap, a second search, twice as hard and on another potential, changed the easiest direction's value by 0.03 eV on average (2% of the mean value), and by over 0.1 eV in 4 of 32, and the other direction's by 0.02 eV on average (1% of the mean value), and by over 0.1 eV in 3 of 32. In tests, mostly of metals' grain boundaries, a new search in a cell of about twice the area changed the easiest direction's value by 0.15 eV on average (8% of the mean value), and by over 0.1 eV in 7 of 12, and the other direction's by 0.13 eV on average (6% of the mean value), and by over 0.1 eV in 3 of 11. One ordered boundary or interface at 0 K isn't a real one, which is more disordered and has many routes. In MoSi2 and WSi2 a defect's energy can converge slowly with the cell's size. So a weak binding's sign may differ at a lower coverage. ", "lab_check": "This sort missed its lab check, of activation energies along wires' interfaces. Differences between liners or caps were off by 0.39 eV, or 128% of their measured size. Real liners and caps are often amorphous, and ours are crystals.", "clean_interface": {"method": "r²SCAN", "surface_cells_of_wire_and_partner": [6, 12], "angle_between_their_shortest_lattice_vectors_deg": 1.7, "wire_strain_percent": 0, "partner_principal_strains_percent": [2.7, -3.8], "wire_thickness_A": 13.7, "partner_thickness_A": 9.2, "wire_atoms_in_a_full_layer": 18, "wire_atoms_added_at_the_interface": 0, "wires_outer_layers": [{"atoms": 18, "spacing_from_the_partners_first_layer_A": 2.57}], "pairs_across_the_interface": {"Mo-N": {"shortest_A": 2.45, "within_2.7_A": {"pairs_per_nm2": 3.8, "mean_A": 2.54}}, "Mo-Ti": {"shortest_A": 2.78, "within_3.77_A": {"pairs_per_nm2": 16.9, "mean_A": 3.21}}, "Si-N": {"shortest_A": 2.71}, "Si-Ti": {"shortest_A": 2.65, "within_3.25_A": {"pairs_per_nm2": 18.8, "mean_A": 2.9}}}, "work_of_separation_J_m2": 1.18, "work_of_parting_one_layer_within_the_wire_J_m2": 3.23, "found_by": "learned potentials' searches over translations and the number of the wire's formula units, with the lowest forms relaxed in r²SCAN. The orientation and termination were chosen, and the interface was kept sharp."}, "doubts": ["Some of these results are doubtful; see the notes after them."], "in_the_perfect_crystal": [{"defect": "the Mo interstitial", "searched": {"PET-MAD": {"starts": 139, "forms": 4, "paths": 964}, "r²SCAN": {"forms": 5, "paths": 7, "further_tops_looked_at": 7}}, "forms": [{"form": "A", "atoms_between_sites": ["Mo", "Si"], "Mo_atom_farthest_off_a_site": {"neighbours_A": {"Si": [2.34, 2.35, 2.35, 2.38, 2.76], "Mo": [2.48, 2.48, 2.82]}, "next_atom_beyond_those_A": 3.3, "Voronoi_volume_A3": 13.0, "from_the_nearest_Mo_site_A": 2.22}, "host_atoms_well_off_their_sites": 2, "over_the_lowest_form_eV": {"r²SCAN": 0.0}}, {"form": "B", "antisites": ["Mo on Si"], "atoms_between_sites": ["Si", "Si"], "Mo_atom_farthest_off_a_site": {"neighbours_A": {"Si": [2.49, 2.56, 2.76, 2.76, 2.89, 2.89, 2.97], "Mo": [2.59, 2.59, 2.77, 2.77, 2.97]}, "next_atom_beyond_those_A": 3.24, "Voronoi_volume_A3": 14.7, "from_the_nearest_Mo_site_A": 2.32}, "host_atoms_well_off_their_sites": 2, "over_the_lowest_form_eV": {"r²SCAN": 0.96}}, {"form": "C", "antisites": ["Mo on Si"], "atoms_between_sites": ["Si"], "Mo_atom_farthest_off_a_site": {"neighbours_A": {"Mo": [2.57, 2.75, 2.75, 2.76, 2.76], "Si": [2.57, 2.58, 2.62, 2.63, 2.63, 2.63, 2.7, 3.21, 3.22]}, "next_atom_beyond_those_A": 4.05, "Voronoi_volume_A3": 13.3, "from_the_nearest_Mo_site_A": 2.49, "moment_muB": 0.65}, "host_atoms_well_off_their_sites": 2, "over_the_lowest_form_eV": {"r²SCAN": 0.97}}, {"form": "D", "atoms_between_sites": ["Mo", "Si", "Si"], "Mo_atom_farthest_off_a_site": {"neighbours_A": {"Si": [2.11, 2.11, 2.63, 2.63, 2.63, 2.63], "Mo": [2.49, 2.49]}, "next_atom_beyond_those_A": 3.17, "Voronoi_volume_A3": 12.2, "from_the_nearest_Mo_site_A": 2.26, "Bader_charge_e": -0.87}, "host_atoms_well_off_their_sites": 1, "over_the_lowest_form_eV": {"r²SCAN": 1.38}}], "main_hops": [{"hop": 1, "between_forms": ["A", "A"], "atoms_that_move_A": [["Si", 1.44], ["Si", 1.44], ["Mo", 1.35]], "Si_at_the_top": {"neighbours_A": {"Mo": [2.27, 2.42, 2.42, 2.51], "Si": [2.35, 2.35, 2.54, 2.74]}, "next_atom_beyond_those_A": 3.19, "Voronoi_volume_A3": 12.5, "Bader_charge_e": 0.15}, "top_over_its_two_ends_eV": {"r²SCAN": [0.81, 0.81]}, "top_over_the_lowest_form_eV": {"r²SCAN": 0.81}}, {"hop": 2, "between_forms": ["A", "A"], "atoms_that_move_A": [["Si", 1.93], ["Mo", 1.31]], "Si_at_the_top": {"neighbours_A": {"Mo": [2.12, 2.17], "Si": [2.25]}, "next_atom_beyond_those_A": 2.55, "Voronoi_volume_A3": 11.7, "Bader_charge_e": 0.57}, "top_over_its_two_ends_eV": {"r²SCAN": [1.39, 1.39]}, "top_over_the_lowest_form_eV": {"r²SCAN": 1.39}}], "lowest_route_in_any_direction": {"hops_in_a_repeat": 3, "repeat_A": 3.2, "highest_hop": 2, "migration_barrier_eV": {"r²SCAN": 1.39, "PBEsol": 1.23, "RPBE": 1.26}}}], "at_the_interface": [{"defect": "the Mo interstitial", "searched": {"PET-MAD": {"starts": 332, "forms": 95, "paths": 889}, "r²SCAN": {"forms": 13, "paths": 9, "further_tops_looked_at": 9}}, "forms": [{"form": "A", "antisites": ["Mo on Si"], "atoms_between_sites": ["Si"], "Mo_atom_farthest_off_a_site": {"height_A": -0.72, "neighbours_A": {"N": [2.06]}, "next_atom_beyond_those_A": 2.58, "Voronoi_volume_A3": 14.5, "from_the_nearest_Mo_site_A": 2.39}, "host_atoms_well_off_their_sites": 2, "over_the_lowest_form_eV": {"r²SCAN": 0.0}}, {"form": "B", "antisites": ["Mo on Si"], "atoms_between_sites": ["Si"], "Mo_atom_farthest_off_a_site": {"height_A": -0.72, "neighbours_A": {"N": [2.06]}, "next_atom_beyond_those_A": 2.59, "Voronoi_volume_A3": 14.5, "from_the_nearest_Mo_site_A": 2.38}, "host_atoms_well_off_their_sites": 2, "over_the_lowest_form_eV": {"r²SCAN": 0.2}}, {"form": "C", "antisites": ["Mo on Si"], "atoms_between_sites": ["Si"], "Mo_atom_farthest_off_a_site": {"height_A": -0.7, "neighbours_A": {"N": [2.07]}, "next_atom_beyond_those_A": 2.62, "Voronoi_volume_A3": 14.5, "from_the_nearest_Mo_site_A": 2.53, "Bader_charge_e": 0.45}, "host_atoms_well_off_their_sites": 2, "over_the_lowest_form_eV": {"r²SCAN": 0.27}}, {"form": "D", "atoms_between_sites": ["Mo", "Si", "Si"], "Mo_atom_farthest_off_a_site": {"height_A": -0.56, "neighbours_A": {"N": [2.0], "Si": [2.39, 2.59, 2.59], "Mo": [2.55], "Ti": [2.73]}, "next_atom_beyond_those_A": 2.92, "Voronoi_volume_A3": 13.9, "from_the_nearest_Mo_site_A": 2.28}, "host_atoms_well_off_their_sites": 3, "over_the_lowest_form_eV": {"r²SCAN": 0.42}}, {"form": "E", "atoms_between_sites": ["Mo", "Si", "Si"], "Mo_atom_farthest_off_a_site": {"height_A": -0.55, "neighbours_A": {"N": [1.99], "Si": [2.36, 2.52], "Mo": [2.66], "Ti": [2.69]}, "next_atom_beyond_those_A": 2.76, "Voronoi_volume_A3": 13.9, "from_the_nearest_Mo_site_A": 2.48}, "host_atoms_well_off_their_sites": 3, "over_the_lowest_form_eV": {"r²SCAN": 0.51}}, {"form": "F", "antisites": ["Mo on Si"], "atoms_between_sites": ["Si", "Si"], "Mo_atom_farthest_off_a_site": {"height_A": -0.72, "neighbours_A": {"N": [2.05]}, "next_atom_beyond_those_A": 2.63, "Voronoi_volume_A3": 14.5, "from_the_nearest_Mo_site_A": 2.45}, "host_atoms_well_off_their_sites": 2, "over_the_lowest_form_eV": {"r²SCAN": 0.52}}, {"form": "G", "antisites": ["Mo on Si"], "atoms_between_sites": ["Si"], "Mo_atom_farthest_off_a_site": {"height_A": -0.7, "neighbours_A": {"N": [2.06]}, "next_atom_beyond_those_A": 2.63, "Voronoi_volume_A3": 14.7, "from_the_nearest_Mo_site_A": 2.47}, "host_atoms_well_off_their_sites": 2, "over_the_lowest_form_eV": {"r²SCAN": 0.77}}, {"form": "H", "atoms_between_sites": ["Mo", "Mo", "Si", "Si"], "Mo_atom_farthest_off_a_site": {"height_A": -1.68, "neighbours_A": {"Si": [2.32, 2.46, 2.51, 2.56, 2.75], "Mo": [2.46, 2.48]}, "next_atom_beyond_those_A": 2.99, "Voronoi_volume_A3": 13.7, "from_the_nearest_Mo_site_A": 1.77, "Bader_charge_e": 0.0}, "host_atoms_well_off_their_sites": 2, "over_the_lowest_form_eV": {"r²SCAN": 1.34}}, {"form": "I", "atoms_between_sites": ["Mo", "Si", "Si"], "Mo_atom_farthest_off_a_site": {"height_A": -0.35, "neighbours_A": {"N": [2.15, 2.32], "Si": [2.38, 2.51, 2.73], "Ti": [2.49, 2.58], "Mo": [2.69]}, "next_atom_beyond_those_A": 2.87, "Voronoi_volume_A3": 13.0, "from_the_nearest_Mo_site_A": 2.44, "Bader_charge_e": 0.35}, "host_atoms_well_off_their_sites": 3, "over_the_lowest_form_eV": {"r²SCAN": 1.41}}, {"form": "J", "atoms_between_sites": ["Mo", "Mo", "Si"], "Mo_atom_farthest_off_a_site": {"height_A": -1.66, "neighbours_A": {"Si": [2.33, 2.47, 2.5, 2.56, 2.81, 2.95], "Mo": [2.44, 2.44]}, "next_atom_beyond_those_A": 3.1, "Voronoi_volume_A3": 13.6, "from_the_nearest_Mo_site_A": 1.69, "Bader_charge_e": 0.01}, "host_atoms_well_off_their_sites": 2, "over_the_lowest_form_eV": {"r²SCAN": 1.51}}, {"form": "K", "atoms_between_sites": ["Mo", "Mo", "Si", "Si", "Si", "Si"], "Mo_atom_farthest_off_a_site": {"height_A": -0.65, "neighbours_A": {"N": [2.1], "Si": [2.29, 2.48, 2.73], "Mo": [2.64], "Ti": [2.72]}, "next_atom_beyond_those_A": 2.78, "Voronoi_volume_A3": 13.9, "from_the_nearest_Mo_site_A": 1.61, "Bader_charge_e": 0.07}, "host_atoms_well_off_their_sites": 4, "over_the_lowest_form_eV": {"r²SCAN": 1.71}}, {"form": "L", "atoms_between_sites": ["Mo", "Mo", "Si", "Si", "Si", "Si"], "Mo_atom_farthest_off_a_site": {"height_A": -1.22, "neighbours_A": {"Si": [2.4, 2.41], "N": [2.41]}, "next_atom_beyond_those_A": 2.7, "Voronoi_volume_A3": 15.7, "from_the_nearest_Mo_site_A": 2.18, "Bader_charge_e": 0.29}, "host_atoms_well_off_their_sites": 5, "over_the_lowest_form_eV": {"r²SCAN": 2.16}}], "main_hops": [{"hop": 1, "between_forms": ["L", "I"], "atoms_that_move_A": [["Mo", 2.13], ["Si", 2.01], ["Si", 1.42]], "Mo_at_the_top": {"height_A": -0.73, "neighbours_A": {"N": [2.05], "Si": [2.33, 2.41]}, "next_atom_beyond_those_A": 2.67, "Voronoi_volume_A3": 14.8, "Bader_charge_e": 0.19}, "top_over_its_two_ends_eV": {"r²SCAN": [0.21, 0.96]}, "top_over_the_lowest_form_eV": {"r²SCAN": 2.38}}, {"hop": 2, "between_forms": ["C", "H"], "atoms_that_move_A": [["Si", 2.27], ["Si", 1.74], ["Mo", 1.54], ["Mo", 1.2], ["Si", 0.84]], "Si_at_the_top": {"height_A": -1.0, "neighbours_A": {"Si": [2.21, 2.72], "Mo": [2.34, 2.4, 2.43], "N": [2.58], "Ti": [2.74]}, "next_atom_beyond_those_A": 2.98, "Voronoi_volume_A3": 13.8}, "top_over_its_two_ends_eV": {"r²SCAN": [2.18, 1.12]}, "top_over_the_lowest_form_eV": {"r²SCAN": 2.45}}, {"hop": 3, "between_forms": ["K", "H"], "atoms_that_move_A": [["Mo", 1.98], ["Mo", 1.27], ["Si", 1.03]], "Mo_at_the_top": {"height_A": -0.62, "neighbours_A": {"N": [2.29, 2.58], "Mo": [2.42], "Si": [2.47, 2.51, 2.58, 2.88, 3.02, 3.04], "Ti": [2.63, 2.68]}, "next_atom_beyond_those_A": 3.63, "Voronoi_volume_A3": 13.3, "Bader_charge_e": 0.25}, "top_over_its_two_ends_eV": {"r²SCAN": [0.84, 1.21]}, "top_over_the_lowest_form_eV": {"r²SCAN": 2.55}}, {"hop": 4, "between_forms": ["J", "I"], "atoms_that_move_A": [["Si", 1.97], ["Mo", 1.79], ["Mo", 1.28], ["Si", 1.09]], "Si_at_the_top": {"height_A": -2.02, "neighbours_A": {"Si": [2.24, 2.41, 2.45], "Mo": [2.34, 2.45, 2.54, 2.71, 2.78]}, "next_atom_beyond_those_A": 3.07, "Voronoi_volume_A3": 13.2, "Bader_charge_e": -0.11}, "top_over_its_two_ends_eV": {"r²SCAN": [1.19, 1.29]}, "top_over_the_lowest_form_eV": {"r²SCAN": 2.7}}], "lowest_route_along_[-111]": {"hops_in_a_repeat": 12, "repeat_A": {"[-111]": 2.29, "the normal to [-111]": 11.75}, "highest_hop": 4, "migration_barrier_eV": {"r²SCAN": 2.7, "PBEsol": 2.38, "RPBE": 2.45}}, "lowest_route_along_the_normal_to_[-111]": {"hops_in_a_repeat": 12, "repeat_A": {"[-111]": 2.29, "the normal to [-111]": 11.75}, "highest_hop": 4, "migration_barrier_eV": {"r²SCAN": 2.7, "PBEsol": 2.38, "RPBE": 2.45}}}], "result": {"in the perfect crystal": {"migration_barrier_eV": {"r²SCAN": 1.39, "PBEsol": 1.23, "RPBE": 1.26}}, "along [-111]": {"migration_barrier_eV": {"r²SCAN": 2.7, "PBEsol": 2.38, "RPBE": 2.45}}, "along the normal to [-111]": {"migration_barrier_eV": {"r²SCAN": 2.7, "PBEsol": 2.38, "RPBE": 2.45}}, "segregation_energy_eV_negative_if_bound": {"r²SCAN": -6.48, "PBEsol": -6.44, "RPBE": -6.02}, "easiest_top_over_the_lowest_state_in_the_perfect_crystal_eV": {"r²SCAN": -3.78, "PBEsol": -4.06, "RPBE": -3.57}, "easiest_direction_less_the_perfect_crystal_eV": {"r²SCAN": 1.31, "PBEsol": 1.14, "RPBE": 1.19}, "agreement": "The methods agree on the sign. In r²SCAN, PBEsol and RPBE the migration barrier is higher along the interface. They span 0.17 eV, or 13% of the largest.", "with_the_segregation_energy_counted": {"about": "That difference plus the segregation energy is the change in the activation energy of the flux that this defect carries, while it's dilute and in equilibrium with the perfect crystal. A strongly bound one soon fills its sites, and then gains less. Another defect may carry more.", "easiest_direction_less_the_perfect_crystal_eV": {"r²SCAN": -5.17, "PBEsol": -5.29, "RPBE": -4.83}, "agreement": "The methods agree on the sign. In r²SCAN, PBEsol and RPBE that flux has a lower activation energy along the interface. They span 0.46 eV, or 9% of the largest."}, "log10_rates": {"about": "The common logarithm of (kT/h) exp(−E/kT), per second, with that migration barrier as E. The prefactor is assumed, and entropies and correlation are left out, so it may be off by a few powers of ten. It's for a defect that is already there.", "at_100_C": {"easiest direction": {"r²SCAN": -23.6, "PBEsol": -19.3, "RPBE": -20.2, "spread": 4.3}, "perfect crystal": {"r²SCAN": -5.9, "PBEsol": -3.7, "RPBE": -4.1, "spread": 2.2}}, "at_400_C": {"easiest direction": {"r²SCAN": -7.1, "PBEsol": -4.7, "RPBE": -5.2, "spread": 2.4}, "perfect crystal": {"r²SCAN": 2.7, "PBEsol": 3.9, "RPBE": 3.7, "spread": 1.2}}}}, "structures": {"of": "the Mo interstitial, at the interface, relaxed in r²SCAN", "cell_A": [[9.0347, 0.0, 0.0], [-2.2909, 11.755, 0.0], [0.0, 0.0, 22.8702]], "interface_at_z_A": 11.44, "symbols": "Si Si Si Si Si Si Si Si Si Si Si Si Ti N Ti N Ti N Ti N Ti N Ti N Ti N Ti N Ti N Ti N Ti N Ti N Mo Mo Mo Mo Mo Mo Si Si Si Si Si Si Si Si Si Si Si Si Si Si Si Si Si Si Si Si Si Si Si Si Si Si Si Si Si Si Si Si Si Si Si Si Si Si Si Si Si Si Si Si Si Si Si Si Si Si Si Si Si Si Si Si Si Si Si Si Ti N Ti N Ti N Ti N Ti N Ti N Ti N Ti N Ti N Ti N Ti N Ti N Ti N Ti N Ti N Ti N Ti N Ti N Ti N Ti N Ti N Ti N Ti N Ti N Ti N Ti N Ti N Ti N Ti N Ti N Ti N Ti N Ti N Ti N Ti N Ti N Mo Mo Mo Mo Mo Mo Mo Mo Mo Mo Mo Mo Mo Mo Mo Mo Mo Mo Mo Mo Mo Mo Mo Mo Mo Mo Mo Mo Mo Mo Mo", "lowest_form_A": [[2.81, 0.73, 21.7], [0.38, 2.22, 21.7], [7.23, 0.85, 21.84], [4.99, 2.1, 21.84], [4.94, 4.86, 21.77], [2.68, 6.05, 21.71], [2.72, 8.62, 21.72], [0.43, 9.92, 21.66], [0.46, 4.78, 21.66], [7.21, 6.08, 21.72], [7.25, 8.65, 21.71], [4.99, 9.84, 21.77], [1.74, 4.43, 19.09], [0.23, 2.97, 19.02], [1.59, 1.47, 19.49], [-2.27, 11.72, 19.24], [-0.84, 10.27, 19.09], [6.53, 8.81, 19.05], [-1.04, 7.37, 19.09], [6.38, 5.88, 19.01], [7.87, 4.49, 19.14], [6.28, 2.97, 19.23], [7.77, 1.58, 19.3], [3.65, 11.73, 19.23], [5.1, 10.34, 19.16], [3.55, 8.82, 19.01], [4.96, 7.35, 19.36], [3.4, 5.89, 19.05], [4.83, 4.37, 19.16], [3.17, 2.99, 19.24], [4.45, 1.37, 19.3], [0.66, 11.74, 19.02], [2.06, 10.21, 19.14], [0.54, 8.8, 19.04], [1.94, 7.34, 19.09], [0.35, 5.9, 19.04], [-1.86, 11.31, 21.63], [2.78, 11.27, 21.72], [2.75, 3.39, 21.63], [0.45, 7.35, 21.88], [7.16, 3.44, 21.72], [4.96, 7.35, 21.97], [1.61, 10.57, 1.06], [1.6, 0.13, 1.05], [6.13, 10.6, 1.06], [6.12, 0.11, 1.11], [6.13, 2.76, 1.11], [3.83, 4.03, 1.06], [3.84, 6.66, 1.14], [1.59, 7.97, 1.1], [1.62, 2.74, 1.05], [-0.68, 4.06, 1.06], [-0.66, 6.66, 1.1], [6.13, 7.97, 1.15], [2.75, 8.6, 3.35], [0.48, 9.9, 3.33], [7.28, 8.6, 3.35], [4.99, 9.89, 3.34], [7.29, 0.76, 3.35], [5.0, 2.04, 3.35], [5.01, 4.67, 3.34], [2.72, 5.96, 3.35], [2.76, 0.75, 3.35], [0.49, 2.05, 3.35], [0.49, 4.66, 3.32], [7.25, 5.97, 3.35], [3.9, 6.6, 5.57], [1.62, 7.9, 5.59], [-0.62, 6.6, 5.58], [6.13, 7.9, 5.57], [6.16, 10.54, 5.59], [6.16, 0.06, 5.61], [6.16, 2.68, 5.59], [3.87, 3.96, 5.59], [1.64, 10.52, 5.59], [1.65, 0.06, 5.61], [1.64, 2.67, 5.6], [-0.64, 3.97, 5.59], [5.03, 4.61, 7.82], [2.71, 5.86, 7.73], [0.51, 4.59, 7.88], [7.29, 5.91, 7.84], [7.36, 8.57, 7.73], [5.06, 9.83, 7.84], [7.33, 0.7, 7.87], [5.02, 1.97, 7.86], [3.67, 6.38, 9.82], [0.57, 9.86, 7.89], [2.82, 0.68, 7.92], [0.5, 1.98, 7.9], [6.16, 2.72, 10.0], [3.9, 3.89, 10.07], [1.67, 2.52, 10.16], [-0.72, 3.98, 10.09], [-0.55, 6.53, 10.14], [6.48, 7.91, 9.82], [6.25, 10.5, 10.17], [6.21, -0.1, 10.01], [5.0, 7.23, 11.3], [2.77, 8.53, 7.84], [1.64, 7.83, 10.08], [1.75, -0.03, 10.15], [6.59, 9.03, 12.4], [4.95, 7.41, 12.97], [6.54, 5.98, 12.87], [4.72, 4.44, 12.84], [6.23, 3.08, 12.73], [4.56, 1.55, 12.69], [3.73, 11.9, 12.73], [2.07, 10.37, 12.76], [3.46, 8.91, 12.78], [1.94, 7.42, 12.86], [3.25, 5.84, 12.85], [1.74, 4.53, 12.67], [3.11, 2.98, 12.53], [1.56, 1.54, 12.86], [0.63, 11.84, 12.8], [-0.94, 10.35, 12.91], [0.43, 8.84, 12.82], [-1.1, 7.44, 12.83], [0.35, 5.98, 12.84], [7.82, 4.48, 12.84], [0.23, 3.04, 12.44], [7.63, 1.54, 12.65], [-0.01, 0.06, 12.8], [5.11, 10.39, 12.88], [4.94, 7.39, 14.92], [3.35, 5.91, 14.88], [4.78, 4.43, 14.89], [3.17, 2.98, 14.87], [4.6, 1.56, 14.86], [2.98, 0.06, 14.88], [2.12, 10.36, 14.83], [0.52, 8.88, 14.88], [1.96, 7.41, 14.93], [0.35, 5.93, 14.86], [1.76, 4.42, 14.93], [0.18, 2.99, 14.86], [1.57, 1.54, 14.86], [9.01, 0.06, 14.9], [-0.93, 10.33, 14.94], [6.53, 8.88, 14.9], [-1.09, 7.42, 14.93], [6.37, 5.91, 14.9], [7.78, 4.41, 14.9], [6.19, 2.98, 14.87], [7.61, 1.54, 14.9], [6.0, 0.07, 14.86], [5.13, 10.33, 14.9], [3.53, 8.88, 14.88], [3.41, 5.92, 17.0], [1.78, 4.43, 17.02], [3.18, 2.94, 17.06], [1.59, 1.5, 17.04], [3.01, 0.07, 17.01], [-0.9, 10.31, 17.04], [0.52, 8.85, 16.98], [-1.07, 7.38, 17.03], [0.35, 5.89, 16.97], [7.8, 4.42, 17.04], [0.17, 2.92, 17.02], [7.61, 1.49, 17.08], [9.02, 0.04, 17.04], [5.13, 10.33, 17.07], [6.5, 8.82, 17.05], [4.96, 7.38, 17.05], [6.37, 5.91, 17.01], [4.78, 4.41, 17.06], [6.2, 2.95, 17.04], [4.6, 1.5, 17.08], [6.0, 0.05, 17.07], [2.12, 10.32, 17.02], [3.56, 8.85, 17.01], [1.94, 7.36, 17.03], [-0.66, 9.3, 1.11], [3.85, 9.3, 1.14], [3.86, 1.42, 1.08], [1.59, 5.32, 1.1], [8.4, 1.45, 1.08], [6.12, 5.33, 1.14], [0.48, 7.28, 3.35], [5.0, 7.28, 3.36], [2.73, 11.21, 3.35], [2.75, 3.35, 3.34], [-1.78, 11.21, 3.34], [7.27, 3.35, 3.34], [1.62, 5.27, 5.58], [6.15, 5.28, 5.59], [3.89, 9.21, 5.59], [3.9, 1.38, 5.61], [-0.62, 9.22, 5.58], [8.42, 1.37, 5.6], [2.75, 3.28, 7.88], [7.3, 3.29, 7.84], [5.04, 7.2, 7.8], [2.77, 11.15, 7.83], [0.52, 7.18, 7.81], [-1.75, 11.16, 7.86], [3.96, 1.33, 10.17], [8.35, 1.34, 10.16], [6.14, 5.3, 9.96], [3.96, 9.07, 9.96], [1.6, 5.16, 10.17], [-0.49, 9.15, 9.96], [1.8, 10.37, 10.72]], "top_of_the_easiest_route_A": [[2.81, 0.73, 21.7], [0.38, 2.22, 21.7], [7.23, 0.85, 21.84], [4.99, 2.1, 21.84], [4.94, 4.86, 21.77], [2.68, 6.05, 21.71], [2.72, 8.62, 21.72], [0.43, 9.92, 21.66], [0.46, 4.78, 21.66], [7.21, 6.08, 21.72], [7.25, 8.65, 21.71], [4.99, 9.84, 21.77], [1.74, 4.43, 19.09], [0.23, 2.97, 19.02], [1.59, 1.47, 19.49], [-2.27, 11.72, 19.24], [-0.84, 10.27, 19.09], [6.53, 8.81, 19.05], [-1.04, 7.37, 19.09], [6.38, 5.88, 19.01], [7.87, 4.49, 19.14], [6.28, 2.97, 19.23], [7.77, 1.58, 19.3], [3.65, 11.73, 19.23], [5.1, 10.34, 19.16], [3.55, 8.82, 19.01], [4.96, 7.35, 19.36], [3.4, 5.89, 19.05], [4.83, 4.37, 19.16], [3.17, 2.99, 19.24], [4.45, 1.37, 19.3], [0.66, 11.74, 19.02], [2.06, 10.21, 19.14], [0.54, 8.8, 19.04], [1.94, 7.34, 19.09], [0.35, 5.9, 19.04], [-1.86, 11.31, 21.63], [2.78, 11.27, 21.72], [2.75, 3.39, 21.63], [0.45, 7.35, 21.88], [7.16, 3.44, 21.72], [4.96, 7.35, 21.97], [1.56, 10.64, 1.06], [1.56, 0.2, 1.05], [6.09, 10.67, 1.06], [6.08, 0.18, 1.1], [6.09, 2.84, 1.1], [3.8, 4.11, 1.06], [3.8, 6.74, 1.15], [1.55, 8.05, 1.1], [1.58, 2.82, 1.05], [-0.72, 4.13, 1.05], [-0.7, 6.74, 1.1], [6.09, 8.04, 1.15], [2.67, 8.74, 3.35], [0.39, 10.04, 3.34], [7.19, 8.75, 3.36], [4.91, 10.03, 3.35], [7.21, 0.9, 3.32], [4.92, 2.19, 3.36], [4.93, 4.82, 3.35], [2.66, 6.11, 3.34], [2.69, 0.9, 3.35], [0.42, 2.19, 3.33], [0.42, 4.82, 3.32], [7.17, 6.12, 3.34], [3.78, 6.82, 5.61], [1.5, 8.13, 5.58], [-0.75, 6.83, 5.56], [6.01, 8.11, 5.63], [6.04, 10.73, 5.6], [6.04, 0.26, 5.59], [6.05, 2.88, 5.61], [3.77, 4.19, 5.62], [1.51, 10.73, 5.6], [1.54, 0.26, 5.59], [1.57, 2.91, 5.54], [-0.76, 4.18, 5.53], [4.92, 4.89, 7.82], [2.55, 6.19, 7.93], [0.3, 4.99, 7.63], [7.17, 6.22, 7.83], [7.16, 8.81, 7.95], [4.86, 10.08, 7.84], [7.17, 0.97, 7.88], [4.89, 2.26, 7.87], [2.6, 8.8, 7.84], [0.33, 10.13, 7.9], [2.69, 0.97, 7.98], [0.46, 2.1, 7.58], [6.11, 3.03, 9.99], [4.11, 4.23, 10.08], [0.41, 3.38, 9.41], [-1.12, 4.36, 11.06], [-1.1, 7.24, 10.99], [5.9, 8.22, 10.11], [5.93, 10.77, 10.08], [5.99, 0.22, 10.0], [3.74, 6.87, 10.2], [1.37, 8.25, 10.11], [1.51, 10.78, 10.06], [1.47, 0.61, 10.2], [6.54, 8.83, 12.82], [5.01, 7.29, 12.87], [6.28, 5.76, 12.86], [4.84, 4.3, 12.91], [6.16, 2.75, 12.85], [4.6, 1.39, 12.67], [3.7, 11.59, 12.69], [2.13, 10.23, 12.82], [3.56, 8.66, 12.72], [2.02, 7.3, 12.86], [3.45, 5.81, 12.77], [1.81, 4.32, 12.94], [3.3, 2.87, 12.92], [1.62, 1.4, 12.9], [0.67, 11.71, 12.5], [-0.85, 10.16, 12.65], [0.67, 8.84, 12.8], [-1.05, 7.25, 12.79], [0.56, 5.92, 12.82], [7.84, 4.33, 12.82], [0.23, 2.79, 12.88], [7.68, 1.4, 12.64], [0.1, -0.06, 12.52], [5.2, 10.24, 12.83], [5.01, 7.32, 14.9], [3.41, 5.83, 14.9], [4.84, 4.36, 14.98], [3.22, 2.88, 14.96], [4.62, 1.38, 14.94], [3.02, -0.05, 14.85], [2.17, 10.28, 14.88], [0.56, 8.78, 14.84], [1.99, 7.33, 14.94], [0.39, 5.84, 14.88], [1.79, 4.35, 14.93], [0.2, 2.88, 14.92], [1.61, 1.39, 14.91], [9.05, -0.05, 14.87], [-0.86, 10.27, 14.9], [6.58, 8.79, 14.87], [-1.05, 7.28, 14.89], [6.4, 5.83, 14.89], [7.82, 4.37, 14.91], [6.23, 2.86, 14.91], [7.63, 1.38, 14.88], [6.04, -0.04, 14.88], [5.14, 10.26, 14.9], [3.58, 8.79, 14.86], [3.44, 5.89, 17.04], [1.8, 4.39, 17.04], [3.2, 2.9, 17.06], [1.6, 1.44, 17.07], [3.01, 0.0, 17.02], [-0.88, 10.27, 17.0], [0.55, 8.82, 16.97], [-1.04, 7.34, 17.01], [0.38, 5.86, 16.98], [7.82, 4.38, 17.04], [0.17, 2.87, 17.01], [7.62, 1.43, 17.08], [9.05, 0.0, 17.07], [5.15, 10.28, 17.06], [6.53, 8.79, 17.0], [4.98, 7.33, 17.04], [6.38, 5.86, 17.0], [4.8, 4.36, 17.09], [6.23, 2.89, 17.06], [4.61, 1.45, 17.1], [6.02, -0.02, 17.06], [2.14, 10.27, 17.04], [3.57, 8.78, 17.01], [1.97, 7.33, 17.03], [-0.7, 9.38, 1.11], [3.81, 9.38, 1.14], [3.81, 1.5, 1.08], [1.56, 5.4, 1.11], [8.36, 1.53, 1.08], [6.08, 5.4, 1.14], [0.41, 7.43, 3.35], [4.92, 7.43, 3.37], [2.64, 11.35, 3.35], [2.68, 3.5, 3.33], [-1.86, 11.36, 3.34], [7.19, 3.49, 3.34], [1.52, 5.5, 5.57], [6.04, 5.49, 5.59], [3.77, 9.43, 5.59], [3.78, 1.59, 5.61], [-0.76, 9.45, 5.6], [8.31, 1.55, 5.56], [2.63, 3.56, 7.88], [7.2, 3.51, 7.79], [4.85, 7.49, 7.86], [2.6, 11.43, 7.83], [0.6, 5.86, 9.93], [-1.9, 11.42, 7.92], [3.9, 1.6, 10.19], [8.1, 1.56, 10.34], [6.15, 5.63, 9.93], [3.69, 9.45, 9.96], [1.97, 4.17, 10.97], [-0.84, 9.7, 10.32], [0.36, 7.58, 7.72]]}, "notes_on_the_results": {"doubts": ["For the Mo interstitial, at the interface: its lowest form has an atom on another element's site, and might come apart.", "For the Mo interstitial, at the interface: its route along [-111] passes a form with an atom on another element's site, and such routes weren't sought systematically.", "For the Mo interstitial, at the interface: its route along the normal to [-111] passes a form with an atom on another element's site, and such routes weren't sought systematically."]}, "run_times": ["search for forms and paths on the learned potential PET-MAD (205 atoms): 17,222 s on 16 vCPUs (AMD EPYC).", "r²SCAN relaxations of forms, paths and saddles in the DFT code, 40 runs (82 to 205 atoms): 201 to 9,790 s each on 8 vCPUs (AMD EPYC, Intel Xeon).", "search for forms and paths on the learned potential PET-MAD, 13 runs (82 to 205 atoms): 272 to 4,930 s each on 8 vCPUs (AMD EPYC, Intel Xeon).", "r²SCAN single point, with a search for lower electronic states, in the DFT code, 18 runs (205 to 433 atoms): 51 to 97 s each on one H100.", "PBEsol stresses of the perfect crystal, for its lattice, in the DFT code (3 atoms): 20 s on 16 vCPUs (AMD EPYC).", "PBEsol single point, with a search for lower electronic states, in the DFT code, 5 runs (204 to 433 atoms): 19 to 44 s each on one H100.", "RPBE stresses of the perfect crystal, for its lattice, in the DFT code (3 atoms): 19 s on 16 vCPUs (AMD EPYC).", "RPBE single point, with a search for lower electronic states, in the DFT code, 4 runs (205 to 433 atoms): 30 to 32 s each on one H100.", "r²SCAN single point, with a search for lower electronic states, in the DFT code (204 atoms): 56 s on one H200.", "RPBE single point, with a search for lower electronic states, in the DFT code (204 atoms): 26 s on one H200.", "r²SCAN single point, with a search for lower electronic states, in the DFT code, 9 runs (81 to 82 atoms): 231 to 1,080 s each on 8 vCPUs (AMD EPYC, AMD EPYC 9755).", "PBEsol single point, with a search for lower electronic states, in the DFT code, 5 runs (81 to 82 atoms): 78 to 863 s each on 8 vCPUs (AMD EPYC, Intel Xeon).", "RPBE single point, with a search for lower electronic states, in the DFT code, 5 runs (81 to 82 atoms): 89 to 262 s each on 8 vCPUs (AMD EPYC, AMD EPYC 9755, Intel Xeon).", "r²SCAN relaxation (82 atoms): 52 s on 8 vCPUs (AMD EPYC).", "rev-vdW-DF2 stresses of the perfect crystal, for its lattice, in the DFT code (3 atoms): 36 s on 16 vCPUs (Intel Xeon).", "rev-vdW-DF2 single point, with a search for lower electronic states, in the DFT code, 2 runs (81 to 82 atoms): 104 to 112 s each on 8 vCPUs (AMD EPYC).", "r²SCAN relaxation (433 atoms): 21 s on one H100.", "rev-vdW-DF2 single point, with a search for lower electronic states, in the DFT code, 2 runs (432 to 433 atoms): 34 to 39 s each on one H100."]}